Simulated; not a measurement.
{"formula": "CrPd4Pt3", "space_group": "Immm", "property": "plasma frequency and Fermi velocity", "method": {"name": "r²SCAN", "program": "The DFT code and BoltzTraP2 26.3.1", "known_error": "In our tests on 28 metals, its plasma frequencies missed the measured ones by 13% in the median and were mostly too high, most of all in the magnets Fe and FeSn, at 1.7 and 2.6 times the measured."}, "notes": ["The sums over the Fermi surface are at 300 K, without spin–orbit coupling. The plasma frequency is Drude's, unscreened. All electrons are taken to have one mean free path λ, which isn't calculated. Correlations that make electrons heavier are left out.", "These are the figures of the magnetic order that is given, and can change much with that order.", "The remaining notes are on the crystal's structure and ground state.", "r²SCAN can give a metal moments that are too large, or that the real one lacks, and can choose the wrong order."], "caution": "Some of these results are doubtful; see the notes after them.", "structure": {"cell": {"a": 3.882, "b": 3.912, "c": 15.674}, "sites": [["Cr", "2a", 0, 0, 0], ["Pd", "4i", 0, 0, 0.2518], ["Pd", "4j", 0.5, 0, 0.1235], ["Pt", "2c", 0.5, 0.5, 0], ["Pt", "4j", 0.5, 0, 0.3794]], "relaxed_in": "r²SCAN", "starting_structure": "a guess, made by putting other elements into another crystal's structure, and relaxing or resizing it with learned potentials"}, "values": {"plasma_frequency_eV": 4.07, "rms_fermi_velocity_1e5_m_per_s": 2.56, "resistivity_times_mean_free_path_1e-16_ohm_m2": 9.01, "lowest_plasma_frequency_eV": 3.37, "highest_plasma_frequency_eV": 4.45, "resistivity_times_mean_free_path_along_best_axis_1e-16_ohm_m2": 7.8, "resistivity_times_mean_free_path_along_worst_axis_1e-16_ohm_m2": 11.8}, "ground_state": {"method": "r²SCAN", "program": "dft", "energy_above_hull_meV_per_atom": 0, "magnetic_order": "antiferromagnetic"}, "notes_on_the_results": {"notes": ["The plasma frequency is 4.45 eV along a, 4.31 along b and 3.37 along c, with a root mean square of 4.07. On their own k-mesh, these sums have 1.45 states per eV and atom at the Fermi level.", "The resistivity times λ is 7.80 × 10⁻¹⁶ Ω m² along a, 8.31 along b and 11.8 along c, with a harmonic mean of 9.01.", "A check of the slopes at some points suggests that the interpolation makes the plasma frequency about 5% too low."]}, "run_times": {"this_property": ["r²SCAN single point with band energies, 90 runs (16 atoms, 400 k-points, spin-polarised): from 63 s (bands at 160 k-points) to 2.0 min (bands at 281 k-points) on 16 vCPUs (AMD EPYC), summing to 2.3 h.", "BoltzTraP2, band interpolation and Boltzmann transport, 4 runs (16 atoms, 34 bands): from 8 s (94 irreducible k-points) to 23 s (1,880 irreducible k-points) on 4 vCPUs, summing to 53 s.", "BoltzTraP2, band interpolation and Boltzmann transport, 2 runs (16 atoms, 34 bands): 78 s (4,906 irreducible k-points) and 11 min (14,088 irreducible k-points) on 32 vCPUs (Intel Xeon).", "Together these used 44 vCPU-hours."]}}